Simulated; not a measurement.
{"series": "Pairs of a vacancy of As with a defect on a site of As in zinc-blende GaAs, at the charge +1", "what_changes": "the partner", "about": "These values are gathered from the members' own records, and the series may have further members that aren't given here. A pair of members is compared in the methods that have both. The methods disagree on it if two put it in opposite orders, each by more than any stated margin, and it's otherwise too close to tell if one is within that margin. Signs are counted likewise. A percentage is null where the mean size is within the margin. Agreement between methods doesn't show that they're right.", "quantities": [{"quantity": "the relaxation volume with the Fermi level tied to the conduction band's edge, in Å³", "methods_and_checks": ["Plane-wave PAW DFT, from supercells' stresses, with each method on its own lattice. Against measurements, and as a share of their mean size, HSE06 missed the volumes of 12 dopants in Si, Ge, GaAs and diamond by 20% on average, the pressure shifts of 16 levels in Si, Ge, GaAs and InP by 19%, and the traceless dipoles of 6 defects in Si and diamond by 26%, with every clear sign right. Most of those levels' shifts are largely the band's own. No other host was checked, and so no oxide or nitride."], "members": [{"member": "Ga on a site of As", "HSE06": 43.0, "DD-r²SCAN": 40.3, "r²SCAN": 39.7}, {"member": "N on a site of As", "HSE06": -17.3, "DD-r²SCAN": -17.1, "r²SCAN": -17.6}], "agreement": {"margin": 0.7, "all methods": {"on_each_member's_sign": {"agree": 2, "disagree": 0}, "on_each_pair's_order": {"agree": 1, "disagree": 0}}, "DD-r²SCAN against HSE06": {"on_each_member's_sign": {"agree": 2, "disagree": 0}, "on_each_pair's_order": {"agree": 1, "disagree": 0}, "mean_difference": -1.25, "mean_absolute_difference_as_percent_of_the_mean_size": 4.8, "mean_absolute_difference_in_changes_between_members_as_percent_of_their_mean_size": 4.8}, "r²SCAN against HSE06": {"on_each_member's_sign": {"agree": 2, "disagree": 0}, "on_each_pair's_order": {"agree": 1, "disagree": 0}, "mean_difference": -1.8, "mean_absolute_difference_as_percent_of_the_mean_size": 6.0, "mean_absolute_difference_in_changes_between_members_as_percent_of_their_mean_size": 5.0}}}]}